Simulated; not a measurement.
{"formula": "AuGeP", "space_group": "C2", "property": "Seebeck coefficient against doping and temperature", "of": {"carriers": "electrons"}, "method": {"name": "Boltzmann equation at a constant relaxation time, on r²SCAN's bands with spin–orbit coupling", "program": "The DFT code and BoltzTraP2 26.3.1", "known_error": "In our tests on 18 doped crystals with gaps under 1 eV in r²SCAN, it missed 76 measured coefficients by 24 μV/K in the median, and nine in ten by under 100."}, "notes": ["BoltzTraP2 interpolated the bands from 621 k-points that symmetry leaves distinct, and misses further points near the edges by about 1 meV.", "Each mass is that of one parabolic band with as many electrons and the same conductivity or Seebeck coefficient. Those are of the electrons alone, and count the undoped crystal's own among them.", "The values without an axis are for grains of all orientations side by side. In so low a symmetry the axes are the conductivity's principal ones, which are found anew at each doping and temperature.", "While one sign of carrier conducts, the coefficient depends on how the relaxation time changes with energy, and not on its length. The second set of values has scattering in proportion to the density of states, which in doped crystals missed measurements by more, nearly always falling short, and sometimes had the wrong sign.", "Doping only moves the Fermi level in the static crystal's bands, which is crude at 10²¹ per cm³. Phonon drag and polarons are left out, and whether the crystal can be so doped or so heated isn't calculated."], "caution": "Some of these results are doubtful; see the notes after them.", "structure": {"cell": {"a": 7.347, "b": 6.091, "c": 6.162, "beta": 119.51}, "sites": [["Au", "4c", 0.2456, 0, 0.2577], ["Ge", "4c", 0.1901, 0.381, 0.0845], ["P", "4c", 0.1723, 0.1295, 0.579]], "relaxed_in": "r²SCAN", "starting_structure": "a guess, made by putting other elements into another crystal's structure, and relaxing or resizing it with learned potentials"}, "values": {"net_doping_per_cm3": [1e+18, 1e+19, 1e+20, 1e+21], "seebeck_coefficient_microvolt_per_K": {"300 K": [-364, -189, -86, -55], "600 K": [-200, -316, -177, -96], "900 K": [23, -177, -248, -127]}, "seebeck_coefficient_with_scattering_by_density_of_states_microvolt_per_K": {"300 K": [-284, -109, -18, -8], "600 K": [-267, -200, -56, -17], "900 K": [-100, -172, -106, -33]}, "seebeck_coefficient_by_axis_microvolt_per_K": {"best conducting": {"300 K": [-366, -192, -87, -53], "600 K": [-183, -315, -171, -93], "900 K": [50, -169, -240, -124]}, "second": {"300 K": [-364, -189, -85, -39], "600 K": [-349, -313, -169, -75], "900 K": [-216, -276, -233, -105]}, "third": {"300 K": [-349, -172, -88, -85], "600 K": [76, -331, -243, -135], "900 K": [223, -21, -319, -166]}}, "conductivity_over_relaxation_time_1e18_per_ohm_m_s": {"300 K": [0.11, 1.0, 8.6, 58], "600 K": [0.17, 0.89, 7.8, 56], "900 K": [1.1, 1.3, 6.9, 53]}, "conductivity_over_relaxation_time_by_axis_1e18_per_ohm_m_s": {"best conducting": {"300 K": [0.17, 1.7, 15, 91], "600 K": [0.29, 1.5, 13, 87], "900 K": [1.9, 2.1, 11, 82]}, "second": {"300 K": [0.11, 1.1, 9.1, 51], "600 K": [0.16, 0.93, 8.0, 48], "900 K": [0.78, 1.2, 6.8, 44]}, "third": {"300 K": [0.03, 0.28, 1.8, 33], "600 K": [0.068, 0.24, 2.2, 33], "900 K": [0.69, 0.62, 2.7, 33]}}, "undoped_seebeck_coefficient_microvolt_per_K": {"300 K": 63, "600 K": 57, "900 K": 51}, "undoped_seebeck_coefficient_with_scattering_by_density_of_states_microvolt_per_K": {"300 K": -328, "600 K": -164, "900 K": -86}, "undoped_seebeck_coefficient_by_axis_microvolt_per_K": {"best conducting": {"300 K": 214, "600 K": 113, "900 K": 78}, "second": {"300 K": -560, "600 K": -299, "900 K": -202}, "third": {"300 K": 402, "600 K": 347, "900 K": 246}}, "undoped_conductivity_over_relaxation_time_1e18_per_ohm_m_s": {"300 K": 0.0011, "600 K": 0.15, "900 K": 1.1}, "undoped_conductivity_over_relaxation_time_by_axis_1e18_per_ohm_m_s": {"best conducting": {"300 K": 0.002, "600 K": 0.26, "900 K": 1.9}, "second": {"300 K": 0.00075, "600 K": 0.1, "900 K": 0.75}, "third": {"300 K": 0.00049, "600 K": 0.079, "900 K": 0.71}}, "undoped_carriers_of_each_sign_per_cm3": {"300 K": 4900000000000000.0, "600 K": 8e+17, "900 K": 7.1e+18}, "fermi_level_above_the_conduction_band_bottom_eV": {"300 K": [-0.04, 0.04, 0.16, 0.37], "600 K": [-0.13, -0.03, 0.13, 0.35], "900 K": [-0.15, -0.1, 0.07, 0.33]}, "conductivity_mass_in_electron_masses": {"300 K": [0.27, 0.28, 0.33, 0.48], "600 K": [0.31, 0.32, 0.36, 0.5], "900 K": [0.38, 0.39, 0.41, 0.53]}, "seebeck_mass_in_electron_masses": {"300 K": [0.36, 0.4, 0.65, 1.9], "600 K": [0.58, 0.61, 0.85, 1.7], "900 K": [0.91, 0.92, 1.1, 1.6]}, "highest_power_factor_over_relaxation_time_1e10_W_per_m_K2_s": {"300 K": 18, "600 K": 52, "900 K": 86}, "doping_at_that_power_factor_per_cm3": {"300 K": 1e+21, "600 K": 1e+21, "900 K": 1e+21}, "seebeck_coefficient_at_that_power_factor_microvolt_per_K": {"300 K": -55, "600 K": -96, "900 K": -127}, "with_a_coefficient_of_at_least_100_microvolt_per_K": {"highest_power_factor_over_relaxation_time_1e10_W_per_m_K2_s": {"300 K": 5.8, "600 K": 51}, "doping_at_that_power_factor_per_cm3": {"300 K": 6e+19, "600 K": 9e+20}, "seebeck_coefficient_at_that_power_factor_microvolt_per_K": {"300 K": -100, "600 K": -100}}, "gap_of_these_bands_eV": 0.38}, "ground_state": {"method": "r²SCAN", "program": "dft", "energy_above_hull_meV_per_atom": 35, "magnetic_order": "none"}, "notes_on_the_results": {"notes": ["The undoped crystal's own electrons and holes change the coefficient by 10 μV/K or more up to 10¹⁸ per cm³ at 600 K and up to 10¹⁹ at 900 K, and the second set's often at heavier doping and lower temperature too. Those values, of which some even have their sign reversed, hang on the gap, and on giving electrons and holes the same relaxation time. r²SCAN usually makes a gap too narrow. HSE06 gives these bands a gap of 0.57 eV.", "The bands have a gap of 0.38 eV, against a gap of 0.44 eV without spin–orbit coupling.", "Within 0.3 eV of their bottom, the conduction bands have minima at a point near k = (0.55, 0, −0.69) (2 valleys, in one spin–orbit branch), at a point near k = (0.55, 0, −0.68) (2 valleys, in one spin–orbit branch, 0.08 eV higher), at a point near k = (0.29, 0.6, −0.42) (4 valleys, in one spin–orbit branch, 0.24 eV higher), at a point near k = (0.14, 0, 0.17) (2 valleys, in one spin–orbit branch, 0.26 eV higher) and further off at other points. Here k is in the reciprocal axes of the conventional cell. Valleys with a barrier of under 15 meV between them count as one. Where the coupling parts the spins, a valley that is named for a point may lie beside it.", "The undoped values hang on the gap, and the coefficient above all on the assumption that electrons and holes have the same relaxation time. At 300, 600 and 900 K the two sets disagree even in its sign, so the bands alone don't settle it. At 300 K they hold only for a perfect crystal, since a real one's defects can outnumber so few carriers.", "The highest power factor is sought among the dopings of 10¹⁷ to 10²¹ per cm³ that give the coefficient the carriers' own sign, and leave the Fermi level within 0.5 eV of the gap. At 300, 600 and 900 K it is still rising at one of those limits. At 300 and 600 K its coefficient is under 100 μV/K in size, so the carriers' own conduction of heat would leave a poor thermoelectric.", "The remaining notes are on the crystal's structure and ground state.", "The crystal lies 35 meV per atom above another structure of this formula, one from our own calculations in space group Cc.", "In r²SCAN, a gap as narrow as this crystal's is often half the real one, or less."]}, "run_times": {"this_property": ["r²SCAN+SOC single point with band energies, 3 runs (6 atoms, 144 k-points): from 34 s (bands at 265 k-points) to 54 s (bands at 299 k-points) on 16 vCPUs (Intel Xeon), summing to 2.1 min.", "BoltzTraP2, band interpolation and Boltzmann transport (6 atoms, 10 bands, 621 irreducible k-points): 8 s on 4 vCPUs (AMD EPYC).", "BoltzTraP2, band interpolation and search for valleys (6 atoms, 10 bands, 621 irreducible k-points): 6 s on 4 vCPUs (AMD EPYC).", "Together these used 34 vCPU-minutes."]}}